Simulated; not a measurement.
{"series": "Wet etching of Si(OH)₃–OSi(OH)₃ by H₃PO₄", "what_changes": "the number of explicit waters", "about": "These values are gathered from the members' own records, and the series may have further members that aren't given here. A pair of members is compared in the methods that have both. The methods disagree on it if two put it in opposite orders, each by more than any stated margin, and it's otherwise too close to tell if one is within that margin. Signs are counted likewise. A percentage is null where the mean size is within the margin. Agreement between methods doesn't show that they're right.", "quantities": [{"quantity": "the free-energy barrier at 25 °C, in kJ/mol, as the largest rise from the separate reactants, their complex or an intermediate", "methods_and_checks": ["Each cluster is a free molecule, whose name gives the bond that breaks after a dash, or as atoms 1 and 2 of its SMILES, and one step's rate isn't a film's etch rate. The functionals' values are def2-TZVPD single points by PySCF 2.15.1, in SMD water unless another continuum is named, on B3LYP-D4's structures, which a learned potential proposed, and with B3LYP-D4's vibrations. Any CCSD(T) is Psi4 1.11's DLPNO, with MP2's correction to the basis limit and ωB97M-V's solvation. The separate reactants are the cluster alone, and the etchant with its waters, each at 1 mol/L but for water, which is pure. Every method's barrier is along the path whose top is the lowest found by ωB97M-V, though it may start from a minimum beside that path, and every method's highest free energy is on that same path, which needn't be the lowest by the other methods. These calculations missed their check against measurements. ωB97M-V's barriers are 13 kJ/mol (17%) off on average for molecules in water, and order 49 of 53 clearly different pairs rightly, but its differences are about as far off as the measured ones are large. Against films' etch rates it's 27 kJ/mol (30%) off for Si, Ge and their compounds, and 44 (54%) too low for metals' oxides. It orders only 24 of 35 clear pairs of films rightly, and wrongly makes nitride faster than silica in dilute HF, and Ge slower than Si in H₂O₂."], "members": [{"member": "no further water molecules", "note": "Associative. Its record lists a doubt.", "ωB97M-V": 79.7, "PBE0-D3(BJ)": 84.3, "r²SCAN-D4": 80.7, "LC-ωPBE-D3(BJ)": 77.7, "ωB97M-V in C-PCM": 78.3}, {"member": "1 further water molecule", "note": "Associative.", "ωB97M-V": 76.6, "PBE0-D3(BJ)": 80.3, "r²SCAN-D4": 75.6, "LC-ωPBE-D3(BJ)": 74.8, "ωB97M-V in C-PCM": 80.7}, {"member": "2 further water molecules", "note": "Associative.", "ωB97M-V": 73.0, "LC-ωPBE-D3(BJ)": 77.9, "ωB97M-V in C-PCM": 69.3}, {"member": "3 further water molecules", "note": "Associative.", "ωB97M-V": 74.7, "PBE0-D3(BJ)": 79.2, "r²SCAN-D4": 76.6, "LC-ωPBE-D3(BJ)": 73.6, "ωB97M-V in C-PCM": 72.4}, {"member": "4 further water molecules", "note": "Associative.", "ωB97M-V": 75.0, "LC-ωPBE-D3(BJ)": 68.2}, {"member": "6 further water molecules", "note": "Associative.", "ωB97M-V": 68.6, "PBE0-D3(BJ)": 66.0, "r²SCAN-D4": 62.8, "ωB97M-V in C-PCM": 72.7}]}, {"quantity": "the path's highest free energy above the separate reactants at 25 °C, in kJ/mol", "methods_and_checks": ["Each cluster is a free molecule, whose name gives the bond that breaks after a dash, or as atoms 1 and 2 of its SMILES, and one step's rate isn't a film's etch rate. The functionals' values are def2-TZVPD single points by PySCF 2.15.1, in SMD water unless another continuum is named, on B3LYP-D4's structures, which a learned potential proposed, and with B3LYP-D4's vibrations. Any CCSD(T) is Psi4 1.11's DLPNO, with MP2's correction to the basis limit and ωB97M-V's solvation. The separate reactants are the cluster alone, and the etchant with its waters, each at 1 mol/L but for water, which is pure. Every method's barrier is along the path whose top is the lowest found by ωB97M-V, though it may start from a minimum beside that path, and every method's highest free energy is on that same path, which needn't be the lowest by the other methods. These calculations missed their check against measurements. ωB97M-V's barriers are 13 kJ/mol (17%) off on average for molecules in water, and order 49 of 53 clearly different pairs rightly, but its differences are about as far off as the measured ones are large. Against films' etch rates it's 27 kJ/mol (30%) off for Si, Ge and their compounds, and 44 (54%) too low for metals' oxides. It orders only 24 of 35 clear pairs of films rightly, and wrongly makes nitride faster than silica in dilute HF, and Ge slower than Si in H₂O₂."], "members": [{"member": "no further water molecules", "ωB97M-V": 76.0, "PBE0-D3(BJ)": 72.8, "r²SCAN-D4": 68.7, "LC-ωPBE-D3(BJ)": 72.7, "ωB97M-V in C-PCM": 68.0}, {"member": "1 further water molecule", "ωB97M-V": 72.0, "PBE0-D3(BJ)": 68.3, "r²SCAN-D4": 62.5, "LC-ωPBE-D3(BJ)": 70.5, "ωB97M-V in C-PCM": 70.2}, {"member": "2 further water molecules", "ωB97M-V": 73.0, "LC-ωPBE-D3(BJ)": 77.9, "ωB97M-V in C-PCM": 69.3}, {"member": "3 further water molecules", "ωB97M-V": 74.7, "r²SCAN-D4": 67.2, "LC-ωPBE-D3(BJ)": 73.6, "ωB97M-V in C-PCM": 69.2}, {"member": "4 further water molecules", "ωB97M-V": 75.0, "PBE0-D3(BJ)": 63.1, "r²SCAN-D4": 57.0, "LC-ωPBE-D3(BJ)": 68.2}, {"member": "6 further water molecules", "ωB97M-V": 68.6, "PBE0-D3(BJ)": 59.9, "r²SCAN-D4": 53.2, "ωB97M-V in C-PCM": 72.7}]}]}